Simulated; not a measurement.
{"material": "C2/m Ni₃Sn₄(100) on Pnma BaCO₃(001)", "family": "metals on semiconductors and insulators", "design": {"substrate": "BaCO3", "film": "Ni3Sn4", "fit": 1}, "method": "One abrupt interface between two stoichiometric slabs in vacuum, at 0 K, with the film strained to the substrate. Indices are on the axes of each space group's standard setting. Each crystal was relaxed beforehand in r²SCAN+rVV10 in VASP. The learned potential PET-MAD ranked its faces and endings, and with D3 chose the arrangement, and but for magnetic metals and some other magnets set the film's thinning and inner displacements and each slab's far face, which DFT holds as they are. r²SCAN+rVV10 in our DFT code (PAW, 480 eV, dipole correction) relaxed up to 6 Å on each side of the interface, and the same atoms of each slab alone, for up to three pairs of endings. The values are those of the pair with the highest work of separation less the cost of its two cuts, which is the potential's less what the bare slabs gain in DFT. That pair's bare film is then compared, by its shape, with a table, made once beforehand, of the substrates that this library's calculations relaxed for the same cut of its face. Here the most like of them lies clearly above the lowest in a cell that tiles this one, of those with no more paired anions. So the film is also started from that lowest slab, strained to fit, and relaxed and run in the same way as the search's. It ends 0.43 J/m² lower, so the work of separation, the film's bare levels and the dipole are that film's. Band edges are those of the unstrained bulk crystals in HSE06, plus any spin–orbit shift, lined up by the atoms' potentials in each slab's middle, and followed to the interface along any field there. The spin–orbit shifts of BaCO₃ are from r²SCAN in VASP.", "check_against_measurements": {"summary": "The barriers were compared with published measurements on 249 pairs, whatever face was measured and with a pair's two barriers related by its measured gap, and were 0.45 eV off for electrons and 0.53 for holes (root mean square), with the largest misses on wide gaps. Their differences between two substrates under one metal beat predicting none, though for electrons only narrowly without the gaps of over 5 eV, but those between two metals on one substrate didn't: they were 0.44 eV off against 0.38, though 70% of those measured at 0.2 eV or more had the right sign. The works were compared with those of 62 pairs, mostly from liquid drops on ceramics or glass and then raised by 28% (the median by which the solid metals' calculated surface energies exceed their liquids' measured surface tensions), and were 0.76 J/m² too high on average, most of all on nitrides, SiC and diamond, and their differences were worse than predicting none (1.04 against 0.54 J/m²). The dipole is unchecked. Where two metals' barriers were calculated to differ by 0.65 eV or more, the measured difference was typically a third of that, so a ranking of metals is the calculation's, and may not hold in real contacts. The 25 electron barriers that were calculated at 0.6 eV or less, with 1.5 eV or more for holes, were 0.5 eV too low on average. About a fifth of the library was added after this comparison: most of its magnets, ordered alloys and semimetals, every crystal of over 24 atoms, and those with Pr, Nd or a noble gas. Eleven electron barriers with those metals, seven of them Cr's, were then 0.77 eV off, or 0.43 without Cr on BN, which was 2.2 eV too low. Three more were stopped unfinished.", "properties": {"electron barrier": {"bar": "missed, with an error in a change of substrate of 0.63 eV, against a bar of 0.40 and 1.31 for predicting no change", "least_change_taken_as_resolved": "0.65 eV"}, "hole barrier": {"bar": "missed, with an error in a change of substrate of 0.80 eV, against a bar of 0.40 and 1.71 for predicting no change", "least_change_taken_as_resolved": "0.8 eV"}}, "failed": {"a barrier's change between two metals on one substrate": "an error of 0.44 eV, against a bar of 0.40 and 0.38 for predicting no change", "work of separation": "an error in a change of 1.04 J/m², against a bar of 0.45 and 0.54 for predicting no change"}}, "known_limit": "Against measurements of liquid metals on crystals with a gap, this method's works of separation did worse than predicting no change. They are those of ideal, clean faces, and can be many times the measured ones, above all on diamond, SiC and nitrides.", "warnings": ["Nothing tests how far the two crystals would react in time, or whether this interface could be grown. Other faces, endings or oxygen contents can give very different values."], "caution": "Some of these results are doubtful; see the notes after them.", "substrate": {"formula": "BaCO3", "space_group": "Pnma", "lattice_lengths_A": [6.271, 5.323, 8.919], "face": "(001)", "cells_in_the_ending": 1, "outer_planes_before_relaxing": "BaO, O₂ at 0.9 Å, C₂ at 1.5 Å, O₂ at 2.1 Å", "on_the_relaxed_bare_face": "each element's outermost atom lies at a depth of 0.0 Å for O, 0.1 Å for Ba and 1.3 Å for C", "hse06_gap_eV": 6.26, "r2scan_rvv10_gap_without_spin_orbit_coupling_eV": 4.91, "spin_orbit_coupling_included": true, "bare_ionisation_energy_eV": 5.48, "bare_electron_affinity_eV": -0.79}, "film": {"formula": "Ni3Sn4", "space_group": "C2/m", "lattice_lengths_A": [12.135, 4.041, 5.201], "face": "(100)", "cells_in_the_ending": 1, "outer_planes_before_relaxing": "Ni, Sn at 0.8 Å, Sn at 2.0 Å, Ni at 2.5 Å", "on_the_relaxed_bare_face": "each element's outermost atom lies at a depth of 0.0 Å for Ni and 0.2 Å for Sn", "note": "The lattice lengths are the unstrained crystal's, and the bare levels the strained film's.", "bare_work_function_eV": 4.53}, "fit": "3 cells of Ni₃Sn₄(100) on 2 of BaCO₃(001), with [001] along [010], in 66.8 Å² and 142 atoms; the film is strained by +3.5% and +2.4% in the plane and −2.3% along its normal", "values": {"electron_barrier_eV": null, "hole_barrier_eV": null, "work_of_separation_J_per_m2": 0.37, "shortest_distance_across_A": 1.98, "interface_dipole_eV": null}, "standard_errors": {}, "definitions": {"electron_barrier_eV": "The substrate's conduction edge less the Fermi level.", "hole_barrier_eV": "The Fermi level less the substrate's valence edge.", "work_of_separation_J_per_m2": "The energy to part the interface into two relaxed slabs, with the film still strained.", "shortest_distance_across_A": "The shortest distance between an atom of the substrate and one of the film.", "interface_dipole_eV": "How far joining raises the film's levels against the substrate's, from where a common vacuum level puts them."}, "search": ["the learned potential PET-MAD, with D3's dispersion, relaxed 48 placings of 3 pairs of endings, and has a work of separation of 0.94 J/m² for this one, against its own bare slabs", "BaCO₃ ends, before relaxing and in one cell of its face, in BaO, O₂ at 0.9 Å, C₂ at 1.5 Å, O₂ at 2.1 Å", "Ni₃Sn₄ ends, before relaxing and in one cell of its face, in Ni, Sn at 0.8 Å, Sn at 2.0 Å, Ni at 2.5 Å"], "other_endings": null, "bonding": "shortest distance across 1.98 Å (Ni–O, the film's atom first); contacts within 1.17 times their covalent radii and 0.7 Å of both atoms' shortest: Ni–O 4.5 per nm² at 1.98–2.00 Å, Sn–Ba 7.5 per nm² at 3.40–3.98 Å", "structure": {"cell_A": [[5.323, 0.0, 0.0], [0.0, 12.543, 0.0], [0.0, 0.0, 46.08]], "symbols": "Ba O O O C C O O O Ba Ba O O O C C O O O Ba Ba O O O C C O O O Ba Ba O O O C C O O O Ba Ba O O O C C O O O Ba Ba O O O C C O O O Ba Ba O O O C C O O O Ba Ba O O O C C O O O Ba Ba O O O C C O O O Ba Ba O O O C C O O O Ba Sn Sn Ni Ni Sn Sn Ni Sn Sn Ni Ni Sn Sn Ni Sn Sn Ni Ni Sn Sn Ni Sn Sn Ni Ni Sn Sn Ni Sn Sn Ni Ni Sn Sn Ni Sn Sn Ni Ni Sn Sn Ni", "substrate_atoms": 100, "positions_from_the_learned_potential_A": [[1.33, 1.69, 6.72], [3.99, 0.77, 6.62], [5.11, 3.61, 7.49], [2.87, 3.62, 7.48], [3.99, 0.59, 7.88], [3.99, 3.67, 8.11], [5.11, 0.53, 8.54], [2.88, 0.54, 8.54], [3.99, 3.78, 9.4], [1.33, 4.75, 9.52], [3.99, 1.55, 10.98], [1.33, 2.55, 11.14], [0.21, 5.74, 11.88], [2.45, 5.74, 11.88], [1.33, 2.61, 12.43], [1.33, 5.74, 12.53], [0.21, 2.61, 13.07], [2.45, 2.61, 13.07], [1.33, 5.69, 13.83], [3.99, 4.68, 13.96], [1.33, 1.59, 15.46], [3.99, 0.58, 15.59], [5.11, 3.66, 16.34], [2.87, 3.66, 16.34], [3.99, 0.53, 16.89], [3.99, 3.66, 16.99], [5.11, 0.53, 17.53], [2.87, 0.53, 17.53], [3.99, 3.71, 18.29], [1.33, 4.73, 18.42], [3.99, 1.54, 19.92], [1.33, 2.56, 20.05], [0.21, 5.74, 20.8], [2.45, 5.74, 20.8], [1.33, 2.61, 21.34], [1.33, 5.74, 21.45], [0.21, 2.61, 21.99], [2.45, 2.61, 21.99], [1.33, 5.65, 22.74], [3.99, 4.7, 22.84], [1.31, 1.63, 24.35], [3.77, 0.45, 24.97], [5.05, 3.6, 25.37], [2.82, 3.63, 25.33], [4.19, 0.41, 26.18], [3.93, 3.76, 25.97], [0.12, 0.38, 26.44], [3.32, 0.38, 27.16], [3.91, 4.11, 27.21], [1.29, 4.97, 27.16], [1.33, 7.96, 6.72], [3.99, 7.04, 6.62], [5.11, 9.89, 7.49], [2.87, 9.9, 7.48], [3.99, 6.87, 7.88], [3.99, 9.94, 8.11], [5.11, 6.8, 8.54], [2.88, 6.81, 8.54], [3.99, 10.05, 9.4], [1.33, 11.02, 9.52], [3.99, 7.82, 10.98], [1.33, 8.82, 11.14], [0.21, 12.01, 11.88], [2.45, 12.01, 11.88], [1.33, 8.88, 12.43], [1.33, 12.01, 12.53], [0.21, 8.88, 13.07], [2.45, 8.88, 13.07], [1.33, 11.96, 13.83], [3.99, 10.95, 13.96], [1.33, 7.86, 15.46], [3.99, 6.85, 15.59], [5.11, 9.94, 16.34], [2.87, 9.94, 16.34], [3.99, 6.8, 16.89], [3.99, 9.94, 16.99], [5.11, 6.8, 17.53], [2.87, 6.8, 17.53], [3.99, 9.99, 18.29], [1.33, 11.0, 18.42], [3.99, 7.81, 19.92], [1.33, 8.83, 20.05], [0.21, 12.01, 20.8], [2.45, 12.01, 20.8], [1.33, 8.88, 21.34], [1.33, 12.01, 21.45], [0.21, 8.88, 21.99], [2.45, 8.88, 21.99], [1.33, 11.99, 22.75], [4.0, 10.96, 22.89], [1.34, 7.85, 24.28], [3.97, 6.9, 24.37], [5.21, 9.94, 25.27], [2.99, 9.83, 25.3], [3.98, 6.84, 25.68], [4.12, 9.79, 25.91], [5.11, 6.83, 26.28], [2.87, 6.83, 26.31], [4.15, 9.69, 27.2], [1.53, 10.87, 27.24], [4.18, 6.76, 39.46], [1.96, 4.67, 38.55], [4.65, 4.66, 37.8], [3.08, 6.76, 37.07], [0.45, 6.75, 36.69], [3.35, 4.66, 35.5], [1.96, 6.75, 34.66], [0.57, 8.82, 33.81], [3.5, 6.76, 32.67], [0.9, 6.76, 32.09], [4.66, 8.82, 31.49], [2.01, 4.66, 30.8], [4.77, 6.78, 29.81], [3.9, 4.51, 29.12], [4.18, 10.94, 39.46], [1.96, 8.85, 38.55], [4.65, 8.85, 37.8], [3.08, 10.94, 37.07], [0.45, 10.94, 36.69], [3.35, 8.85, 35.5], [1.96, 10.93, 34.66], [0.56, 0.48, 33.86], [3.52, 10.89, 32.73], [0.92, 10.93, 32.21], [4.62, 0.51, 31.56], [1.99, 8.83, 30.71], [4.88, 11.02, 30.04], [3.87, 9.0, 29.01], [4.18, 2.58, 39.46], [1.96, 0.48, 38.55], [4.65, 0.48, 37.8], [3.08, 2.58, 37.07], [0.45, 2.57, 36.69], [3.35, 0.48, 35.5], [1.96, 2.57, 34.66], [0.57, 4.68, 33.82], [3.52, 2.62, 32.69], [0.92, 2.56, 32.21], [4.68, 4.67, 31.5], [2.02, 0.48, 30.84], [5.07, 2.46, 29.89], [3.78, 0.46, 29.04]], "relaxed_positions_A": [[1.33, 1.69, 6.72], [3.99, 0.77, 6.62], [5.11, 3.61, 7.49], [2.87, 3.62, 7.48], [3.99, 0.59, 7.88], [3.99, 3.67, 8.11], [5.11, 0.53, 8.54], [2.88, 0.54, 8.54], [3.99, 3.78, 9.4], [1.33, 4.75, 9.52], [3.99, 1.55, 10.98], [1.33, 2.55, 11.14], [0.21, 5.74, 11.88], [2.45, 5.74, 11.88], [1.33, 2.61, 12.43], [1.33, 5.74, 12.53], [0.21, 2.61, 13.07], [2.45, 2.61, 13.07], [1.33, 5.69, 13.83], [3.99, 4.68, 13.96], [1.33, 1.59, 15.46], [3.99, 0.58, 15.59], [5.11, 3.66, 16.34], [2.87, 3.66, 16.34], [3.99, 0.53, 16.89], [3.99, 3.66, 16.99], [5.11, 0.53, 17.53], [2.87, 0.53, 17.53], [3.99, 3.71, 18.29], [1.33, 4.73, 18.42], [3.99, 1.54, 19.92], [1.33, 2.56, 20.05], [0.21, 5.74, 20.8], [2.45, 5.74, 20.8], [1.33, 2.61, 21.34], [1.33, 5.74, 21.45], [0.21, 2.61, 21.99], [2.45, 2.61, 21.99], [1.33, 5.66, 22.73], [3.99, 4.69, 22.88], [1.33, 1.61, 24.42], [3.81, 0.46, 24.92], [5.07, 3.6, 25.35], [2.84, 3.63, 25.31], [4.19, 0.4, 26.15], [3.94, 3.76, 25.96], [0.11, 0.35, 26.45], [3.29, 0.4, 27.1], [3.92, 4.1, 27.2], [1.3, 4.95, 27.17], [1.33, 7.96, 6.72], [3.99, 7.04, 6.62], [5.11, 9.89, 7.49], [2.87, 9.9, 7.48], [3.99, 6.87, 7.88], [3.99, 9.94, 8.11], [5.11, 6.8, 8.54], [2.88, 6.81, 8.54], [3.99, 10.05, 9.4], [1.33, 11.02, 9.52], [3.99, 7.82, 10.98], [1.33, 8.82, 11.14], [0.21, 12.01, 11.88], [2.45, 12.01, 11.88], [1.33, 8.88, 12.43], [1.33, 12.01, 12.53], [0.21, 8.88, 13.07], [2.45, 8.88, 13.07], [1.33, 11.96, 13.83], [3.99, 10.95, 13.96], [1.33, 7.86, 15.46], [3.99, 6.85, 15.59], [5.11, 9.94, 16.34], [2.87, 9.94, 16.34], [3.99, 6.8, 16.89], [3.99, 9.94, 16.99], [5.11, 6.8, 17.53], [2.87, 6.8, 17.53], [3.99, 9.99, 18.29], [1.33, 11.0, 18.42], [3.99, 7.81, 19.92], [1.33, 8.83, 20.05], [0.21, 12.01, 20.8], [2.45, 12.01, 20.8], [1.33, 8.88, 21.34], [1.33, 12.01, 21.45], [0.21, 8.88, 21.99], [2.45, 8.88, 21.99], [1.33, 11.99, 22.74], [4.0, 10.96, 22.93], [1.35, 7.87, 24.3], [3.98, 6.93, 24.32], [5.23, 9.95, 25.26], [3.0, 9.84, 25.28], [3.99, 6.84, 25.62], [4.13, 9.79, 25.91], [5.12, 6.81, 26.23], [2.88, 6.8, 26.25], [4.16, 9.68, 27.19], [1.55, 10.86, 27.29], [4.1, 6.75, 39.49], [1.88, 4.65, 38.58], [4.57, 4.65, 37.83], [3.0, 6.75, 37.1], [0.37, 6.74, 36.72], [3.27, 4.65, 35.53], [1.88, 6.74, 34.69], [0.51, 8.82, 33.81], [3.44, 6.75, 32.69], [0.86, 6.75, 32.14], [4.59, 8.82, 31.5], [1.97, 4.65, 30.8], [4.88, 6.75, 29.85], [3.9, 4.49, 29.14], [4.1, 10.93, 39.49], [1.88, 8.84, 38.58], [4.57, 8.83, 37.83], [3.0, 10.93, 37.1], [0.37, 10.92, 36.72], [3.27, 8.83, 35.53], [1.88, 10.92, 34.69], [0.49, 0.48, 33.85], [3.45, 10.88, 32.74], [0.86, 10.93, 32.24], [4.55, 0.51, 31.56], [1.94, 8.82, 30.68], [4.87, 11.01, 30.04], [3.88, 8.94, 29.03], [4.1, 2.57, 39.49], [1.88, 0.47, 38.58], [4.57, 0.47, 37.83], [3.0, 2.57, 37.1], [0.37, 2.56, 36.72], [3.27, 0.47, 35.53], [1.88, 2.56, 34.69], [0.51, 4.67, 33.82], [3.45, 2.6, 32.7], [0.86, 2.56, 32.24], [4.61, 4.65, 31.51], [1.98, 0.45, 30.82], [5.14, 2.45, 29.88], [3.76, 0.48, 29.02]], "largest_force_eV_per_A": 0.051}, "notes_on_the_results": {"warnings": ["Alone, the slab of Ni₃Sn₄ has rearranged, moving an atom of Ni by 2.5 Å. Its bare levels are that slab's, and the work is measured against it.", "The joined cell is the search's own, and wasn't started again from the lower bare film, so it may not be the lowest. A lower one would have a higher work, and could have another line-up and dipole.", "The comparison with measurements had each search's own bare slabs and joined cell, so it doesn't test a work that is found this way."], "why_null": "Values of electron_barrier_eV, hole_barrier_eV, interface_dipole_eV and other_endings that aren't known to be sound are left out."}, "run_times": ["structure search with the learned potential PET-MAD and D3 (142 atoms): 546 s on 16 vCPUs (AMD EPYC).", "r²SCAN+rVV10 potentials and edges of a bulk crystal in our DFT code (20 atoms): 6 s on 16 vCPUs (AMD EPYC).", "HSE06 band edges of a bulk crystal in our DFT code (20 atoms): 8 s on 16 vCPUs (AMD EPYC).", "r²SCAN+rVV10 relaxation of a slab in our DFT code, 8 runs (42 to 142 atoms): 91 to 1,370 s each on 16 vCPUs (AMD EPYC, Intel Xeon).", "r²SCAN+rVV10 single point of a slab in our DFT code, 7 runs (42 to 142 atoms): 85 to 509 s each on 16 vCPUs (Intel Xeon).", "r²SCAN+rVV10 relaxation of the film that starts from the table's slab in our DFT code (42 atoms): 100 s on 16 vCPUs (Intel Xeon).", "r²SCAN+rVV10 single point of the film that starts from the table's slab in our DFT code (42 atoms): 104 s on 16 vCPUs (Intel Xeon).", "HSE06 band edges of BaCO₃, at listed points and over the zone, in our DFT code (20 atoms): 14 s on 16 vCPUs (AMD EPYC)."]}